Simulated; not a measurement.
{"series": "Al clusters on Cu(100)", "what_changes": "the number of atoms", "about": "These values are gathered from the members' own records, and the series may have further members that aren't given here. A pair of members is compared in the methods that have both. The methods disagree on it if two put it in opposite orders, each by more than any stated margin, and it's otherwise too close to tell if one is within that margin. Signs are counted likewise. A percentage is null where the mean size is within the margin. Agreement between methods doesn't show that they're right.", "quantities": [{"quantity": "binding of the last atom, against a lone adatom, in eV", "methods_and_checks": ["Slab DFT in our DFT code, on the lowest flat and heaped clusters that a search with learned potentials and DFT found. Each semilocal method relaxed those, and any hybrid's or VASP's values are single points. A positive binding is a gain. One that breaks or much stretches a bond of the slab counts as reacted, and is used only where no other was found, or where most clusters react. A cluster is heaped if an atom sits on top of others, or stands over 1.2 Å above one and clearly further from the slab, so an upright one counts. Any other is called flat, and can be tilted, puckered or even three-dimensional. Either may be a saddle. This method missed our own marks against measurements. In r²SCAN+rVV10, dimers' binding on metals had a median error of 47% (0.09 eV; always guessing the measured median gives 34%), too strong in 6 of 14, with the right sign in 10 of 11 changes over 0.1 eV. Lone atoms' binding, nearly all on metals, had a median error of 26% (0.53 eV; always guessing the measured median gives 15%), too strong in 21 of 26, with the right sign in 48 of 62 changes over 0.1 eV. Whether the flat cluster of six is the lower gave the observed wetting in 50 of 59 pairs, and wrongly said 'wets' in 9 and 'does not wet' in 0, while guessing that metals alone are wetted gets 50. No nitride, silica or passivated face was among these. The search can miss a form's lowest cluster, and the slab, its mesh or a sheet's cell can be too small. A search of twice the effort from another seed, on 25 random pairs whose surface mostly stays intact, ended over 0.1 eV lower for 8 of 129 structures and as much higher for 1 (by at most 1.2 eV, or 11% of that one's binding against free atoms). It found 6 forms that the first hadn't, and missed 3. With a denser mesh (and a metal one layer thicker) or a wider sheet, the binding per atom of 12 clusters of four against free atoms moved by at most 0.09 eV (2%). Heaped less flat moved by at most 0.11 eV (10% of its mean size), but for one case whose new search missed the lowest heap, by 2.0 eV."], "members": [{"member": "2 atoms", "r²SCAN+rVV10": 0.15, "RPBE": 0.15, "PBEsol": 0.13}, {"member": "3 atoms", "r²SCAN+rVV10": 0.26, "RPBE": 0.27, "PBEsol": 0.23}, {"member": "4 atoms", "note": "Its own record lists doubts.", "r²SCAN+rVV10": 0.51, "RPBE": 0.49, "PBEsol": 0.48}, {"member": "5 atoms", "note": "Its own record lists doubts.", "r²SCAN+rVV10": 0.17, "RPBE": 0.2, "PBEsol": 0.17}, {"member": "6 atoms", "note": "Its own record lists doubts.", "r²SCAN+rVV10": 0.56, "RPBE": 0.54, "PBEsol": 0.52}], "agreement": {"margin": 0.05, "all methods": {"on_each_member's_sign": {"agree": 5, "disagree": 0}, "on_each_pair's_order": {"agree": 8, "disagree": 0, "too_close_to_tell": 2}}, "RPBE against r²SCAN+rVV10": {"on_each_member's_sign": {"agree": 5, "disagree": 0}, "on_each_pair's_order": {"agree": 8, "disagree": 0, "too_close_to_tell": 2}, "mean_difference": 0.0, "mean_absolute_difference_as_percent_of_the_mean_size": 4.8, "mean_absolute_difference_in_changes_between_members_as_percent_of_their_mean_size": 11.2}, "PBEsol against r²SCAN+rVV10": {"on_each_member's_sign": {"agree": 5, "disagree": 0}, "on_each_pair's_order": {"agree": 8, "disagree": 0, "too_close_to_tell": 2}, "mean_difference": -0.024, "mean_absolute_difference_as_percent_of_the_mean_size": 7.3, "mean_absolute_difference_in_changes_between_members_as_percent_of_their_mean_size": 7.8}}}, {"quantity": "energy per atom over the bulk metal, in eV", "methods_and_checks": ["Slab DFT in our DFT code, on the lowest flat and heaped clusters that a search with learned potentials and DFT found. Each semilocal method relaxed those, and any hybrid's or VASP's values are single points. A positive binding is a gain. One that breaks or much stretches a bond of the slab counts as reacted, and is used only where no other was found, or where most clusters react. A cluster is heaped if an atom sits on top of others, or stands over 1.2 Å above one and clearly further from the slab, so an upright one counts. Any other is called flat, and can be tilted, puckered or even three-dimensional. Either may be a saddle. This method missed our own marks against measurements. In r²SCAN+rVV10, dimers' binding on metals had a median error of 47% (0.09 eV; always guessing the measured median gives 34%), too strong in 6 of 14, with the right sign in 10 of 11 changes over 0.1 eV. Lone atoms' binding, nearly all on metals, had a median error of 26% (0.53 eV; always guessing the measured median gives 15%), too strong in 21 of 26, with the right sign in 48 of 62 changes over 0.1 eV. Whether the flat cluster of six is the lower gave the observed wetting in 50 of 59 pairs, and wrongly said 'wets' in 9 and 'does not wet' in 0, while guessing that metals alone are wetted gets 50. No nitride, silica or passivated face was among these. The search can miss a form's lowest cluster, and the slab, its mesh or a sheet's cell can be too small. A search of twice the effort from another seed, on 25 random pairs whose surface mostly stays intact, ended over 0.1 eV lower for 8 of 129 structures and as much higher for 1 (by at most 1.2 eV, or 11% of that one's binding against free atoms). It found 6 forms that the first hadn't, and missed 3. With a denser mesh (and a metal one layer thicker) or a wider sheet, the binding per atom of 12 clusters of four against free atoms moved by at most 0.09 eV (2%). Heaped less flat moved by at most 0.11 eV (10% of its mean size), but for one case whose new search missed the lowest heap, by 2.0 eV."], "members": [{"member": "2 atoms", "r²SCAN+rVV10": -0.12, "RPBE": 0.05, "PBEsol": -0.1}, {"member": "3 atoms", "r²SCAN+rVV10": -0.18, "RPBE": -0.02, "PBEsol": -0.16}, {"member": "4 atoms", "note": "Its own record lists doubts.", "r²SCAN+rVV10": -0.28, "RPBE": -0.11, "PBEsol": -0.25}, {"member": "5 atoms", "note": "Its own record lists doubts.", "r²SCAN+rVV10": -0.27, "RPBE": -0.1, "PBEsol": -0.24}, {"member": "6 atoms", "note": "Its own record lists doubts.", "r²SCAN+rVV10": -0.32, "RPBE": -0.16, "PBEsol": -0.29}], "agreement": {"margin": 0.04, "all methods": {"on_each_member's_sign": {"agree": 3, "disagree": 1, "too_close_to_tell": 1}, "on_each_pair's_order": {"agree": 8, "disagree": 0, "too_close_to_tell": 2}}, "RPBE against r²SCAN+rVV10": {"on_each_member's_sign": {"agree": 3, "disagree": 1, "too_close_to_tell": 1}, "on_each_pair's_order": {"agree": 8, "disagree": 0, "too_close_to_tell": 2}, "mean_difference": 0.166, "mean_absolute_difference_as_percent_of_the_mean_size": 70.9, "mean_absolute_difference_in_changes_between_members_as_percent_of_their_mean_size": 6.0}, "PBEsol against r²SCAN+rVV10": {"on_each_member's_sign": {"agree": 5, "disagree": 0}, "on_each_pair's_order": {"agree": 8, "disagree": 0, "too_close_to_tell": 2}, "mean_difference": 0.026, "mean_absolute_difference_as_percent_of_the_mean_size": 11.1, "mean_absolute_difference_in_changes_between_members_as_percent_of_their_mean_size": 6.0}}}, {"quantity": "heaped less flat, for the whole cluster (positive if flat is lower), in eV", "methods_and_checks": ["Slab DFT in our DFT code, on the lowest flat and heaped clusters that a search with learned potentials and DFT found. Each semilocal method relaxed those, and any hybrid's or VASP's values are single points. A positive binding is a gain. One that breaks or much stretches a bond of the slab counts as reacted, and is used only where no other was found, or where most clusters react. A cluster is heaped if an atom sits on top of others, or stands over 1.2 Å above one and clearly further from the slab, so an upright one counts. Any other is called flat, and can be tilted, puckered or even three-dimensional. Either may be a saddle. This method missed our own marks against measurements. In r²SCAN+rVV10, dimers' binding on metals had a median error of 47% (0.09 eV; always guessing the measured median gives 34%), too strong in 6 of 14, with the right sign in 10 of 11 changes over 0.1 eV. Lone atoms' binding, nearly all on metals, had a median error of 26% (0.53 eV; always guessing the measured median gives 15%), too strong in 21 of 26, with the right sign in 48 of 62 changes over 0.1 eV. Whether the flat cluster of six is the lower gave the observed wetting in 50 of 59 pairs, and wrongly said 'wets' in 9 and 'does not wet' in 0, while guessing that metals alone are wetted gets 50. No nitride, silica or passivated face was among these. The search can miss a form's lowest cluster, and the slab, its mesh or a sheet's cell can be too small. A search of twice the effort from another seed, on 25 random pairs whose surface mostly stays intact, ended over 0.1 eV lower for 8 of 129 structures and as much higher for 1 (by at most 1.2 eV, or 11% of that one's binding against free atoms). It found 6 forms that the first hadn't, and missed 3. With a denser mesh (and a metal one layer thicker) or a wider sheet, the binding per atom of 12 clusters of four against free atoms moved by at most 0.09 eV (2%). Heaped less flat moved by at most 0.11 eV (10% of its mean size), but for one case whose new search missed the lowest heap, by 2.0 eV."], "members": [{"member": "3 atoms", "r²SCAN+rVV10": 1.58, "RPBE": 1.16, "PBEsol": 1.54}, {"member": "4 atoms", "note": "Its own record lists doubts.", "r²SCAN+rVV10": 1.87, "RPBE": 1.41, "PBEsol": 1.82}, {"member": "5 atoms", "note": "Its own record lists doubts.", "r²SCAN+rVV10": 0.27, "RPBE": 0.07, "PBEsol": 0.31}, {"member": "6 atoms", "note": "Its own record lists doubts.", "r²SCAN+rVV10": 0.71, "RPBE": 0.45, "PBEsol": 0.7}], "agreement": {"margin": 0.05, "all methods": {"on_each_member's_sign": {"agree": 4, "disagree": 0}, "on_each_pair's_order": {"agree": 6, "disagree": 0}}, "RPBE against r²SCAN+rVV10": {"on_each_member's_sign": {"agree": 4, "disagree": 0}, "on_each_pair's_order": {"agree": 6, "disagree": 0}, "mean_difference": -0.335, "mean_absolute_difference_as_percent_of_the_mean_size": 30.2, "mean_absolute_difference_in_changes_between_members_as_percent_of_their_mean_size": 16.6}, "PBEsol against r²SCAN+rVV10": {"on_each_member's_sign": {"agree": 4, "disagree": 0}, "on_each_pair's_order": {"agree": 6, "disagree": 0}, "mean_difference": -0.015, "mean_absolute_difference_as_percent_of_the_mean_size": 3.2, "mean_absolute_difference_in_changes_between_members_as_percent_of_their_mean_size": 5.3}}}]}